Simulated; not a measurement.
{"series": "The size of Ge on a site of Al in crystals with a gap, at the charge -1", "what_changes": "the host", "about": "These values are gathered from the members' own records, and the series may have further members that aren't given here. A pair of members is compared in the methods that have both. The methods disagree on it if two put it in opposite orders, each by more than any stated margin, and it's otherwise too close to tell if one is within that margin. Signs are counted likewise. A percentage is null where the mean size is within the margin. Agreement between methods doesn't show that they're right.", "quantities": [{"quantity": "the relaxation volume with the Fermi level tied to the valence band's edge, in Å³", "methods_and_checks": ["Plane-wave PAW DFT, from supercells' stresses, with each method on its own lattice. Against measurements, and as a share of their mean size, HSE06 missed the volumes of 12 dopants in Si, Ge, GaAs and diamond by 20% on average, the pressure shifts of 16 levels in Si, Ge, GaAs and InP by 19%, and the traceless dipoles of 6 defects in Si and diamond by 26%, with every clear sign right. Most of those levels' shifts are largely the band's own. No other host was checked, and so no oxide or nitride."], "members": [{"member": "wurtzite AlN", "HSE06": 9.2, "DD-r²SCAN": 9.0, "r²SCAN": 9.3}, {"member": "α-Al2O3", "HSE06": 12.4, "DD-r²SCAN": 12.1, "r²SCAN": 12.4}], "agreement": {"margin": 0.7, "all methods": {"on_each_member's_sign": {"agree": 2, "disagree": 0}, "on_each_pair's_order": {"agree": 1, "disagree": 0}}, "DD-r²SCAN against HSE06": {"on_each_member's_sign": {"agree": 2, "disagree": 0}, "on_each_pair's_order": {"agree": 1, "disagree": 0}, "mean_difference": -0.25, "mean_absolute_difference_as_percent_of_the_mean_size": 2.3, "mean_absolute_difference_in_changes_between_members_as_percent_of_their_mean_size": 3.1}, "r²SCAN against HSE06": {"on_each_member's_sign": {"agree": 2, "disagree": 0}, "on_each_pair's_order": {"agree": 1, "disagree": 0}, "mean_difference": 0.05, "mean_absolute_difference_as_percent_of_the_mean_size": 0.5, "mean_absolute_difference_in_changes_between_members_as_percent_of_their_mean_size": 3.1}}}]}